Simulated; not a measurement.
{"property": "nucleation of a metal on a surface: a small cluster, flat against heaped", "metal": "Ti", "atoms": 2, "substrate": "α-cristobalite SiO₂(101) with 4.9 F per nm²", "series": ["Ti clusters on α-cristobalite SiO₂(101) with 4.9 F per nm², by the number of atoms", "Clusters of 2 atoms on α-cristobalite SiO₂(101) with 4.9 F per nm², by the metal", "Clusters of 2 Ti atoms, by the substrate"], "slab": "The slab was cut from the bulk crystal, with two sheets of tetrahedra. Its lowest layers are held at the bulk's places, and their cut bonds are capped with H. Its top was annealed with the learned potential PET-MAD-S 1.6, and r²SCAN+rVV10 then chose among several forms. Its cell has 104 atoms.", "method": "Plane-wave PAW DFT, with a dipole correction, a 2×2 k-mesh and 0.03 eV of Gaussian smearing, from which the energies are extrapolated to none. r²SCAN+rVV10 (cutoff 570 eV) chose the structures. PBEsol (510 eV) and rev-vdW-DF2 (510 eV) relaxed those again wherever they give a value, with no wider search. All are on r²SCAN+rVV10's lattice. HSE06+D3(BJ) (510 eV) gives single points on r²SCAN+rVV10's structures. In the DFT code each final energy had a search for lower electronic states with collinear spins, which doesn't try every magnetic order. There is no spin–orbit, zero-point or thermal term, and no vibrations were calculated. The free atom is in each method's lowest state, which needn't be the real atom's.", "search": "The learned potentials PET-MAD-S v1.6.0 and PET-OMat-S v1.0.0 (with D3) and a third one relaxed 350 random, grown and altered starts, and any that split or came within 4.3 Å of its periodic image was dropped. r²SCAN+rVV10 at 450 eV on a 1×1 k-mesh shifted off Γ began to relax 19 of their low structures, and went on with 9, of which 3 had the full settings. A potential also chose some of the relaxations' steps, but every structure here ends on DFT's own forces (at most 0.06 eV/Å, or 0.08 in the other relaxed methods).", "definitions": "A cluster is heaped if an atom sits on top of others, or stands over 1.2 Å above one and clearly further from the slab, so an upright one counts. Any other is called flat, and can be tilted, puckered or even three-dimensional. Either may be a saddle. One under which a bond of the slab has parted counts apart, as reacted. Reactions, alloying and defects weren't searched for. But for their difference, the energies are of the lower of flat and heaped, and a positive binding is a gain.", "known_errors": "This method missed our own marks against measurements. In r²SCAN+rVV10, dimers' binding on metals had a median error of 47% (0.09 eV; always guessing the measured median gives 34%), too strong in 6 of 14, with the right sign in 10 of 11 changes over 0.1 eV. Lone atoms' binding, nearly all on metals, had a median error of 26% (0.53 eV; always guessing the measured median gives 15%), too strong in 21 of 26, with the right sign in 48 of 62 changes over 0.1 eV. Whether the flat cluster of six is the lower gave the observed wetting in 50 of 59 pairs, and wrongly said 'wets' in 9 and 'does not wet' in 0, while guessing that metals alone are wetted gets 50. No nitride, silica or passivated face was among these. A search of twice the effort from another seed, on 25 random pairs of this sort, ended over 0.1 eV lower for 8 of 129 structures and as much higher for 1 (by at most 1.2 eV, or 11% of that one's binding against free atoms). It found 6 forms that the first hadn't, and missed 3. With a denser mesh (and a metal one layer thicker) or a wider sheet, the binding per atom of 12 clusters of four against free atoms moved by at most 0.09 eV (2%). Heaped less flat moved by at most 0.11 eV (10% of its mean size), but for one case whose new search missed the lowest heap, by 2.0 eV.", "doubts": ["Some of these results are doubtful; see the notes after them."], "note": "Its flat form's atoms differ in height by 1.0 Å, so that form isn't a level layer.", "energies_eV": {"heaped less flat, for the whole cluster (positive if flat is lower)": {"r²SCAN+rVV10": 1.67, "HSE06+D3(BJ)": 1.65}, "binding per atom, against lone adatoms": {"r²SCAN+rVV10": 1.62, "PBEsol": 2.43, "rev-vdW-DF2": 2.12, "HSE06+D3(BJ)": 1.24}, "binding of the last atom, against a lone adatom": {"r²SCAN+rVV10": 3.24, "PBEsol": 4.85, "rev-vdW-DF2": 4.24, "HSE06+D3(BJ)": 2.48}, "energy per atom over the bulk metal": {"r²SCAN+rVV10": 3.0, "PBEsol": 3.16, "rev-vdW-DF2": 2.99}, "binding per atom, against free atoms": {"r²SCAN+rVV10": 1.87, "PBEsol": 2.66, "rev-vdW-DF2": 2.39, "HSE06+D3(BJ)": 1.61}}, "agreement_on_the_sign": {"heaped less flat, for the whole cluster (positive if flat is lower)": "all 2 methods agree", "binding per atom, against lone adatoms": "all 4 methods agree"}, "changes_of_form": ["In PBEsol the heaped cluster became flat.", "In rev-vdW-DF2 the heaped cluster became flat."], "reacted_over_the_lowest_intact_in_r²SCAN+rVV10_eV": -1.4, "structures_in_r²SCAN+rVV10": {"surface_cell_ang": [[12.86, 0.0], [-2.05, 12.69]], "flat": {"shape": "a line", "raised_atoms": 0, "distances_between_neighbours_ang": [2.23], "each_atom's_nearest_in_the_slab_ang": ["O 2.21, F 2.33, Si 2.52", "F 1.98"], "heights_over_the_clean_slab's_highest_atom_but_H_ang": [0.29, 1.29], "largest_move_of_a_slab_atom_but_H_ang": 1.41, "bader_charge_e": 1.3, "atoms'_Hirshfeld_moments_muB": [1.9, 0.0], "moment_of_the_cell_muB": 2.0, "highest_filled_and_lowest_empty_level_on_the_mesh_from_the_vacuum_eV": [-3.92, -2.55], "binding_within_the_cluster_lifted_off_and_frozen_eV": 1.3, "binding_of_that_frozen_cluster_to_the_slab_eV": 2.45, "distance_to_its_periodic_image_ang": 11.3, "atoms_from_its_middle_ang": ["Ti -0.81 0.57 -0.50", "Ti 0.81 -0.57 0.50"], "nearest_slab_atoms_ang": ["F 2.34 -0.89 -0.73", "O -0.17 1.05 -2.56", "F -2.53 -0.73 -1.39", "Si 1.24 0.12 -1.89", "F -2.49 2.56 -0.91", "Si -1.24 1.03 -3.76"]}, "heaped": {"shape": "a line", "raised_atoms": 1, "distances_between_neighbours_ang": [1.9], "each_atom's_nearest_in_the_slab_ang": ["F 3.68", "F 2.56, O 2.71, F 2.74, F 2.91"], "heights_over_the_clean_slab's_highest_atom_but_H_ang": [1.79, 0.58], "largest_move_of_a_slab_atom_but_H_ang": 0.2, "bader_charge_e": 0.27, "atoms'_Hirshfeld_moments_muB": [1.0, 0.9], "moment_of_the_cell_muB": 2.0, "highest_filled_and_lowest_empty_level_on_the_mesh_from_the_vacuum_eV": [-3.47, -2.64], "binding_within_the_cluster_lifted_off_and_frozen_eV": 1.64, "binding_of_that_frozen_cluster_to_the_slab_eV": 0.44, "distance_to_its_periodic_image_ang": 12.0, "atoms_from_its_middle_ang": ["Ti -0.44 -0.58 0.61", "Ti 0.44 0.58 -0.61"], "nearest_slab_atoms_ang": ["F 2.37 -0.65 -1.76", "O -0.54 0.45 -3.13", "F -1.25 2.44 -1.70", "F 2.18 2.83 -1.22", "Si -1.44 1.79 -3.13"]}, "reacted": {"shape": "a line", "distances_between_neighbours_ang": [2.55], "each_atom's_nearest_in_the_slab_ang": ["O 2.23, F 2.36", "F 1.80, F 1.87"], "heights_over_the_clean_slab's_highest_atom_but_H_ang": [-0.33, 0.07], "slab_bonds_parted": {"F–Si": 2}, "largest_move_of_a_slab_atom_but_H_ang": 2.63, "bader_charge_e": 2.58, "atoms'_Hirshfeld_moments_muB": [2.0, -0.2], "moment_of_the_cell_muB": 2.0, "highest_filled_and_lowest_empty_level_on_the_mesh_from_the_vacuum_eV": [-4.78, -3.39], "distance_to_its_periodic_image_ang": 10.4, "atoms_from_its_middle_ang": ["Ti 0.51 -1.15 -0.20", "Ti -0.51 1.15 0.20"], "nearest_slab_atoms_ang": ["F 0.31 1.69 1.71", "F -2.27 1.30 -0.40", "O -0.69 -1.98 -1.89", "O 0.65 1.92 -1.62", "F 1.86 -3.07 -0.43", "Si -1.55 -0.49 -1.61", "Si 1.96 0.86 -1.22", "F -1.59 3.69 0.08", "Si -0.43 1.93 -2.86", "O 2.30 -0.03 -2.61", "O -1.24 0.53 -2.90"]}}, "states_in_HSE06+D3(BJ)": {"flat": {"moment_of_the_cell_muB": 2.0, "highest_filled_and_lowest_empty_level_on_the_mesh_from_the_vacuum_eV": [-4.29, -2.09]}, "heaped": {"moment_of_the_cell_muB": 2.0, "highest_filled_and_lowest_empty_level_on_the_mesh_from_the_vacuum_eV": [-3.66, -2.38]}, "clean slab": {"band_edges_from_the_vacuum_on_a_2x2_mesh_through_Gamma_eV": [-10.29, -2.06]}, "D3's_part_of_heaped_less_flat_which_can_jump_with_coordination_eV": 0.05}, "lone_adatom": {"binding_against_the_free_atom_eV": {"r²SCAN+rVV10": 0.25, "PBEsol": 0.23, "rev-vdW-DF2": 0.28, "HSE06+D3(BJ)": 0.37}, "in_r²SCAN+rVV10": {"each_atom's_nearest_in_the_slab_ang": ["O 2.73"], "heights_over_the_clean_slab's_highest_atom_but_H_ang": [0.97], "largest_move_of_a_slab_atom_but_H_ang": 0.1, "bader_charge_e": 0.18, "atoms'_Hirshfeld_moments_muB": [3.7], "moment_of_the_cell_muB": 4.0, "highest_filled_and_lowest_empty_level_on_the_mesh_from_the_vacuum_eV": [-3.04, -2.44]}}, "free_atom's_unpaired_electrons": {"r²SCAN+rVV10": 4.0, "PBEsol": 4.0, "rev-vdW-DF2": 3.5, "HSE06+D3(BJ)": 2.0}, "bulk_metal_cohesive_energy_eV": {"r²SCAN+rVV10": 4.88, "PBEsol": 5.82, "rev-vdW-DF2": 5.38}, "clean_slab_in_r²SCAN+rVV10": {"band_edges_from_the_vacuum_on_a_2x2_mesh_through_Gamma_eV": [-9.39, -2.32]}, "notes_on_the_results": {"doubts": ["With 1 and 2 Ti a reacted structure lies lower in r²SCAN+rVV10, so the intact ones that the energies use are only metastable."]}, "run_times": ["relaxations with a learned potential, and not DFT, 6 runs (105 to 106 atoms): 1 to 18 s each on one shared H100.", "search for a cluster's structures on the learned potential PET-MAD-S v1.6.0, 2 runs (105 to 106 atoms): 266 to 466 s each on 8 vCPUs (AMD EPYC, Intel Xeon).", "search for a cluster's structures on the learned potential PET-OMat-S v1.0.0, 2 runs (105 to 106 atoms): 259 to 492 s each on 8 vCPUs (AMD EPYC, Intel Xeon).", "r²SCAN+rVV10 points of a first look at a cluster, in the DFT code, 17 runs (105 to 106 atoms): 155 to 2,314 s each on 8 vCPUs (AMD EPYC, AMD EPYC 9755, Intel Xeon).", "r²SCAN+rVV10 points of a first look at a cluster (first steps chosen on PET-MAD-S v1.6.0, corrected to them), in the DFT code, 6 runs (105 to 106 atoms): 233 to 437 s each on 8 vCPUs (AMD EPYC, Intel Xeon).", "r²SCAN+rVV10 points of a first look at a cluster (first steps chosen on PET-OMat-S v1.0.0, corrected to them), in the DFT code, 6 runs (105 to 106 atoms): 183 to 637 s each on 8 vCPUs (AMD EPYC, Intel Xeon).", "r²SCAN+rVV10 points that relax a cluster (first steps chosen on PET-MAD-S v1.6.0, corrected to them), in the DFT code, 3 runs (106 atoms): 450 to 1,317 s each on 8 vCPUs (AMD EPYC, AMD EPYC 9755).", "r²SCAN+rVV10 points that relax a cluster (first steps chosen on PET-OMat-S v1.0.0, corrected to them), in the DFT code, 2 runs (106 atoms): 1,387 to 2,679 s each on 8 vCPUs (Intel Xeon).", "r²SCAN+rVV10 points that relax a cluster, in the DFT code, 9 runs (105 to 106 atoms): 264 to 2,827 s each on 8 vCPUs (AMD EPYC, AMD EPYC 9755).", "r²SCAN+rVV10 points that relax a cluster, with the search for lower states, in the DFT code, 4 runs (105 to 106 atoms): 283 to 2,157 s each on 16 vCPUs (AMD EPYC, AMD EPYC 9755, Intel Xeon).", "r²SCAN+rVV10 points that relax a cluster, with the search for lower states (first steps chosen on PET-OMat-S v1.0.0, corrected to them), in the DFT code (106 atoms): 2,033 s on 16 vCPUs (Intel Xeon).", "r²SCAN+rVV10 points that relax a cluster, with the search for lower states (first steps chosen on PET-MAD-S v1.6.0, corrected to them), in the DFT code (106 atoms): 392 s on 16 vCPUs (AMD EPYC).", "PBEsol points that relax a cluster, with the search for lower states, in the DFT code, 3 runs (105 to 106 atoms): 452 to 622 s each on 16 vCPUs (AMD EPYC, Intel Xeon).", "rev-vdW-DF2 points that relax a cluster, with the search for lower states, in the DFT code, 2 runs (105 to 106 atoms): 636 to 693 s each on 16 vCPUs (Intel Xeon).", "HSE06+D3(BJ) single point of a cluster on its slab, with the search for lower states, in the DFT code, 3 runs (105 to 106 atoms): 3,113 to 8,305 s each on 32 vCPUs (AMD EPYC, Intel Xeon).", "r²SCAN+rVV10 single points of a cluster lifted off its slab, with the search for lower states, in the DFT code, 2 runs (2 atoms): 489 to 712 s each on 8 vCPUs (Intel Xeon).", "PBEsol points that relax a cluster, with the search for lower states (first steps chosen on PET-OMat-S v1.0.0, corrected to them), in the DFT code (106 atoms): 798 s on 16 vCPUs (AMD EPYC).", "rev-vdW-DF2 points that relax a cluster, with the search for lower states (first steps chosen on PET-OMat-S v1.0.0, corrected to them), in the DFT code (106 atoms): 720 s on 16 vCPUs (AMD EPYC).", "r²SCAN+rVV10 relaxation of a clean slab (104 atoms): 128 s on 16 vCPUs (AMD EPYC).", "test of whether clusters break a slab's bonds, on the learned potential PET-MAD-S v1.6.0 (108 atoms): 270 s on 4 vCPUs (AMD EPYC).", "test of whether clusters break a slab's bonds, on the learned potential PET-OMat-S v1.0.0 (108 atoms): 336 s on 4 vCPUs (AMD EPYC).", "drawing of a cluster's random starts, 14 runs (105 to 110 atoms): 1 to 4 s each on 4 vCPUs (AMD EPYC, Intel Xeon).", "PBEsol relaxation of a clean slab, 2 runs (104 atoms): 28 to 77 s each on 16 vCPUs (AMD EPYC).", "rev-vdW-DF2 relaxation of a clean slab, 2 runs (104 atoms): 52 to 108 s each on 16 vCPUs (AMD EPYC).", "r²SCAN+rVV10 single point of a clean slab, with the search for lower states, in the DFT code (104 atoms): 101 s on 16 vCPUs (AMD EPYC).", "r²SCAN+rVV10 states of a free atom in the DFT code (1 atoms): 54 s on 8 vCPUs (AMD EPYC).", "r²SCAN+rVV10 relaxation of a bulk metal in the DFT code (2 atoms): 18 s on 8 vCPUs (AMD EPYC).", "r²SCAN+rVV10 single point of a clean slab, for its band edges, in the DFT code (104 atoms): 9 s on one H200.", "PBEsol single point of a clean slab, with the search for lower states, in the DFT code (104 atoms): 59 s on 16 vCPUs (AMD EPYC).", "PBEsol states of a free atom in the DFT code (1 atoms): 69 s on 8 vCPUs (AMD EPYC).", "PBEsol relaxation of a bulk metal in the DFT code (2 atoms): 9 s on 8 vCPUs (AMD EPYC).", "rev-vdW-DF2 single point of a clean slab, with the search for lower states, in the DFT code (104 atoms): 75 s on 16 vCPUs (AMD EPYC).", "rev-vdW-DF2 states of a free atom in the DFT code (1 atoms): 124 s on 8 vCPUs (AMD EPYC).", "rev-vdW-DF2 relaxation of a bulk metal in the DFT code (2 atoms): 12 s on 8 vCPUs (AMD EPYC).", "HSE06+D3(BJ) single point of a clean slab, with the search for lower states, in the DFT code (104 atoms): 43 s on one H200.", "HSE06+D3(BJ) states of a free atom in the DFT code (1 atoms): 41 s on 8 vCPUs (AMD EPYC).", "HSE06+D3(BJ) single point of a clean slab, for its band edges, in the DFT code (104 atoms): 10 s on one H100."]}